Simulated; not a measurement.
{"formula": "Cu2ZnF8", "space_group": "P2_1/c", "property": "magnetic ground state among collinear orders", "method": {"name": "r²SCAN", "program": "dft", "known_error": "On insulators without a U in our tests, it told rightly whether a magnet has a net moment or is an antiferromagnet in 124 of 135, missed measured ordered moments by 0.4 μB on average, and gave an order to 9 of 22 that really have none. Its competing phases and elements may have used any of our builds. Put on one zero, their energies agreed within 0.13 meV per atom in nine of ten, but about one magnetic run in fifty ended in another state."}, "notes": ["In our tests on oxides and fluorides of Cu or Ag that is beyond divalent, the gap in r²SCAN was typically 45 to 65% narrower than HSE06's, which may itself be too wide."], "structure": {"cell": {"a": 5.303, "b": 4.926, "c": 10.636, "beta": 108.76}, "sites": [["Cu", "4e", 0.3719, 0.2404, 0.3148], ["Zn", "2a", 0, 0, 0], ["F", "4e", 0.0859, 0.2029, 0.1736], ["F", "4e", 0.1715, 0.2224, 0.4193], ["F", "4e", 0.3413, 0.7154, 0.5452], ["F", "4e", 0.4293, 0.7493, 0.2884]], "relaxed_in": "r²SCAN", "starting_structure": "a guess, made by putting other elements into another crystal's structure, and relaxing or resizing it with learned potentials"}, "values": {"magnetic_order": "none", "kind_of_order_is_decided_in_this_method": true, "net_moment_μB_per_formula_unit": 0.0}, "ground_state": {"method": "r²SCAN", "program": "dft", "energy_above_hull_meV_per_atom": 94}, "notes_on_the_results": {"notes": ["No lower state came from starting with parallel or opposed spins."]}}